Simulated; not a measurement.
{"formula": "Sr3Cu2", "space_group": "R-3", "property": "orbital make-up of the electronic states", "method": {"name": "r²SCAN, with Löwdin's projections of the states", "program": "our DFT code", "known_error": "In our tests on 61 crystals, our DFT code and VASP agreed within 0.05 eV on a centre and 1 point on a share nine times in ten, but another choice of orbitals often changes a share by 10 to 60% of itself, and typically moves a centre by 0.1 eV, or by 0.3 for an early metal's d and 0.7 for a metal's p."}, "notes": ["Our DFT code projects the states on free atoms' orbitals, made orthogonal by Löwdin's method, and our own script averages over energy, so counts and shares are approximate.", "A shell's centre is the mean energy of the middle 80% of its filled states, over all its element's atoms, and its marks are the means around their 10% and 90% points. Its count includes its share of the bonds, so a formally empty shell has one too.", "Energies are from the Fermi level, and states are counted down to −12 eV. A shell may have gaps between its marks, so its centre is a mean and needn't be a level. Weight in a distant band can pull a mark far out, and the centre too.", "Densities of states are of both spins, and are converged to about 5%, except beside narrow peaks and in dips. Those at the Fermi level are averaged over about 0.1 eV, so beside a steep edge they take in its tail.", "The rest of the states lies in shells that aren't named, such as most elements' outer s, or in no orbital, as between the atoms. Most metals' empty p shells aren't projected on, so their neighbours' counts and shares take in part of that weight.", "The empty d shell of Sr is projected on for the shares, and not for the counts.", "The d shell of Sr is wide enough to take in part of the neighbours' states, so its weight at the Fermi level can be too high."], "values": {"filled_shells": {"Cu 3d": {"electrons_per_atom": 9.9, "centre_eV": -2.88, "lower_mark_eV": -3.3, "upper_mark_eV": -2.5}}, "states_at_the_fermi_level_per_eV_per_atom": 0.61, "mean_states_per_eV_per_atom_in_ranges_from_the_fermi_level": {"−1.5 to 0 eV": 0.46, "−0.3 to 0 eV": 0.6, "0 to 0.3 eV": 0.75, "0 to 1.5 eV": 1.04}, "shares_at_the_fermi_level_percent": {"Sr 4d": 59, "Cu 3d": 3, "the rest": 38}, "states_at_the_fermi_level_per_eV_per_atom_of_its_element": {"Sr 4d": 0.6, "Cu 3d": 0.045}}, "structure": {"cell": {"a": 9.898, "c": 17.693}, "sites": [["Sr", "3a", 0, 0, 0], ["Sr", "6c", 0, 0, 0.2104], ["Sr", "18f", 0.0328, 0.2695, 0.5941], ["Cu", "18f", 0.0288, 0.5847, 0.5552]], "relaxed_in": "r²SCAN", "starting_structure": "a guess, made by putting other elements into a known structure and scaling its cell"}, "ground_state": {"method": "r²SCAN", "program": "our DFT code", "energy_above_hull_meV_per_atom": 60, "magnetic_order": "none"}, "notes_on_the_results": {"notes": ["Within 1.5 eV of the Fermi level the density of states, per eV and atom and averaged over about 0.1 eV, is highest (1.33) at +1.00 eV. Within 1.5 eV of the Fermi level it is lowest (0.36) at −1.05 eV."]}, "run_times": {"this_property": ["Our DFT code, r²SCAN single point with density of states, 2 runs (15 atoms, 5×5×5 k-mesh, 9×9×9 k-mesh for the density of states): 76 to 84 s each on 16 vCPUs (Intel Xeon).", "Of these, the runs added for the analysis of the shells (methods run: r²SCAN) used 20 vCPU-minutes.", "Of these, the runs added for the analysis of the Fermi level (methods run: r²SCAN) used 22 vCPU-minutes.", "A calculation may also rest on runs that weren't added for it."]}}